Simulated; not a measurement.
{"material": "amorphous Si₈₁Sr₁₃Ta₆ oxide", "family": "silicate, aluminate and oxynitride glasses", "design": {"Al": 0, "Mg": 0, "Sr": 13, "La": 0, "Y": 0, "Sc": 0, "Ta": 6, "Ti": 0, "nitrogen": 0}, "nominal_atomic_percent": {"Si": 27.93, "Sr": 4.48, "Ta": 2.07, "O": 65.52}, "method": "One small cell of this glass, which a learned potential quenched from the melt. r²SCAN in the DFT code relaxed the atoms without spin, in a cell whose volume the potential had set, and HSE06 was run on the result. A gap lies between a cell's highest filled and lowest empty levels at Γ, so tail and defect states count. The formation energy is from the elements' crystals and O₂ and N₂ molecules, with no correction. The quench is many orders of magnitude faster than any real melt's, and the glass has no hydrogen or pores, so a deposited film may be denser or lighter. This composition may crystallise or unmix when it is really melted.", "check_against_measurements": "None of these values has been checked against measurements.", "atoms_in_the_cell": {"O": 52, "Si": 22, "Sr": 3, "Ta": 2}, "shows_crystalline_order": false, "formation_energy_ev_per_atom": -2.947, "r2scan_gap_ev": 3.606, "hse06_gap_ev": 4.759, "relaxation": {"converged": true, "steps": 11, "energy_change_ev": -0.184, "largest_force_left_ev_per_angstrom": 0.035}, "structure_from_the_learned_potential": {"cubic_cell_side_angstrom": 10.612, "positions_angstrom": {"O": [[7.842, 0.305, 8.941], [0.903, 6.431, 2.87], [7.298, 6.448, 2.098], [9.333, 10.211, 6.861], [6.84, 1.512, 3.431], [5.542, 7.193, 9.027], [6.97, 3.892, 2.186], [4.949, 8.586, 6.697], [0.651, 0.45, 5.464], [0.843, 9.131, 0.488], [5.195, 5.26, 3.53], [10.114, 10.453, 3.186], [6.556, 9.58, 0.946], [5.096, 1.544, 9.813], [1.145, 4.067, 1.735], [5.598, 4.681, 8.717], [0.797, 4.157, 7.508], [4.864, 2.833, 4.599], [5.326, 0.298, 5.319], [0.883, 6.659, 8.212], [0.654, 6.122, 5.58], [4.288, 4.812, 6.275], [2.593, 0.105, 9.793], [0.425, 1.528, 7.807], [0.903, 8.538, 4.516], [7.59, 5.97, 10.147], [9.676, 5.486, 1.164], [9.201, 5.624, 7.171], [2.702, 8.054, 9.656], [3.103, 2.529, 0.769], [9.293, 7.267, 4.068], [9.057, 2.152, 2.306], [3.196, 5.613, 8.71], [0.775, 1.471, 1.423], [7.387, 8.591, 7.744], [3.558, 3.055, 8.157], [5.377, 9.794, 9.027], [9.313, 10.53, 0.803], [1.322, 2.861, 9.823], [5.342, 5.502, 0.712], [4.078, 8.995, 4.039], [3.312, 9.374, 1.387], [9.621, 9.051, 9.171], [1.472, 6.105, 0.185], [9.429, 3.275, 9.157], [9.039, 7.94, 0.819], [4.448, 0.732, 2.88], [9.128, 2.133, 6.054], [7.035, 1.743, 0.768], [2.07, 10.544, 3.366], [6.747, 4.593, 5.55], [6.593, 8.62, 4.694]], "Si": [[7.45, 2.367, 2.173], [5.232, 9.256, 5.196], [3.501, 10.011, 2.887], [0.654, 5.594, 1.501], [5.279, 4.381, 4.977], [0.246, 7.045, 4.272], [4.131, 4.57, 7.892], [8.545, 9.697, 8.144], [1.499, 2.785, 0.875], [2.046, 6.589, 9.337], [9.986, 0.904, 1.936], [2.405, 9.309, 0.025], [0.179, 5.648, 7.102], [10.136, 1.011, 6.507], [0.781, 10.105, 4.196], [5.35, 1.376, 4.085], [5.754, 8.535, 8.131], [5.979, 5.857, 9.834], [0.217, 2.993, 8.53], [8.415, 6.421, 0.869], [9.899, 9.155, 0.127], [6.119, 5.265, 2.17]], "Sr": [[7.715, 6.787, 5.752], [7.947, 9.008, 2.867], [7.84, 3.534, 7.452]], "Ta": [[6.49, 0.251, 10.294], [3.322, 1.846, 9.625]]}}, "structure_relaxed_by_dft": {"cubic_cell_side_angstrom": 10.612, "positions_angstrom": {"O": [[7.844, 0.285, 9.001], [0.875, 6.443, 2.836], [7.282, 6.414, 2.096], [9.419, 10.213, 6.951], [6.838, 1.525, 3.473], [5.561, 7.217, 9.001], [6.914, 3.874, 2.174], [4.946, 8.583, 6.682], [0.732, 0.412, 5.515], [0.858, 9.087, 0.507], [5.158, 5.263, 3.511], [10.129, 10.531, 3.238], [6.568, 9.525, 0.881], [5.01, 1.534, 9.867], [1.162, 4.081, 1.74], [5.603, 4.705, 8.701], [0.774, 4.196, 7.508], [4.839, 2.839, 4.58], [5.322, 0.301, 5.324], [0.897, 6.705, 8.176], [0.639, 6.15, 5.553], [4.292, 4.816, 6.271], [2.564, 0.059, 9.773], [0.568, 1.544, 7.839], [0.912, 8.548, 4.452], [7.584, 5.993, 10.145], [9.656, 5.432, 1.151], [9.205, 5.673, 7.172], [2.733, 8.023, 9.684], [3.086, 2.464, 0.764], [9.285, 7.303, 4.061], [9.027, 2.157, 2.289], [3.189, 5.604, 8.717], [0.739, 1.496, 1.372], [7.378, 8.643, 7.724], [3.589, 3.052, 8.147], [5.347, 9.819, 9.003], [9.321, 10.481, 0.86], [1.356, 2.938, 9.814], [5.323, 5.515, 0.691], [4.054, 9.013, 4.046], [3.337, 9.39, 1.379], [9.587, 8.99, 9.224], [1.409, 6.094, 0.14], [9.436, 3.2, 9.145], [9.071, 7.899, 0.888], [4.483, 0.713, 2.875], [9.242, 2.114, 6.132], [6.987, 1.679, 0.814], [2.073, 10.591, 3.332], [6.745, 4.576, 5.498], [6.576, 8.634, 4.671]], "Si": [[7.419, 2.35, 2.192], [5.225, 9.261, 5.19], [3.502, 10.024, 2.885], [0.633, 5.595, 1.485], [5.273, 4.379, 4.967], [0.234, 7.064, 4.248], [4.126, 4.57, 7.883], [8.562, 9.694, 8.181], [1.492, 2.814, 0.852], [2.03, 6.588, 9.316], [9.979, 0.913, 1.945], [2.411, 9.287, 0.033], [0.176, 5.677, 7.079], [10.248, 1.001, 6.573], [0.809, 10.127, 4.202], [5.339, 1.378, 4.099], [5.748, 8.571, 8.111], [5.977, 5.877, 9.819], [0.234, 3.011, 8.516], [8.407, 6.396, 0.883], [9.901, 9.112, 0.17], [6.081, 5.261, 2.157]], "Sr": [[7.706, 6.782, 5.739], [7.941, 9.047, 2.886], [7.894, 3.538, 7.415]], "Ta": [[6.452, 0.229, 10.299], [3.266, 1.82, 9.592]]}}, "run_times": ["a learned potential's quench at 7 K/ps in LAMMPS, 4 melts to a run, 4 runs (400 atoms): 3,422 to 3,495 s each on 4 vCPUs (AMD EPYC).", "a learned potential's quench of 6 small cells in LAMMPS (79 atoms): 175 s on 4 vCPUs (AMD EPYC).", "r²SCAN relaxation, 6 runs (79 to 81 atoms): 57 to 227 s each on 16 vCPUs (AMD EPYC, Intel Xeon).", "r²SCAN single point, 6 runs (79 to 81 atoms): 7 to 16 s each on 16 vCPUs (AMD EPYC, Intel Xeon).", "HSE06 single point, 6 runs (79 to 81 atoms): 13 to 47 s each on 16 vCPUs (AMD EPYC, Intel Xeon)."]}